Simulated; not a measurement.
{"formula": "LiAc6Si2S14", "space_group": "P3", "property": "orbital make-up of the electronic states", "method": {"name": "r²SCAN+rVV10, with Löwdin's projections of the states", "program": "our DFT code", "known_error": "In our tests on 61 crystals, our DFT code and VASP agreed within 0.05 eV on a centre and 1 point on a share nine times in ten, but another choice of orbitals often changes a share by 10 to 60% of itself, and typically moves a centre by 0.1 eV, or by 0.3 for an early metal's d and 0.7 for a metal's p."}, "notes": ["Our DFT code projects the states on free atoms' orbitals, made orthogonal by Löwdin's method, and our own script averages over energy, so counts and shares are approximate.", "A shell's centre is the mean energy of the middle 80% of its filled states, over all its element's atoms, and its marks are the means around their 10% and 90% points. Its count includes its share of the bonds, so a formally empty shell has one too.", "Energies are from the Fermi level, and states are counted down to −12 eV, or −17 for Ac 6d, Si 3p and S 3p. A shell may have gaps between its marks, so its centre is a mean and needn't be a level. Weight in a distant band can pull a mark far out, and the centre too.", "Densities of states are of both spins, and are converged to about 5%, except beside narrow peaks and in dips. Those at the Fermi level are averaged over about 0.1 eV, so beside a steep edge they take in its tail.", "The rest of the states lies in shells that aren't named, such as most elements' outer s, or in no orbital, as between the atoms. Most metals' empty p shells aren't projected on, so their neighbours' counts and shares take in part of that weight.", "The d shell of Ac is wide enough to take in part of the neighbours' states, so its weight in the filled states and at the Fermi level can be too high.", "The f shell of Ac is empty in the free atom, so its count is mixed in from other states, and its weight in the filled states and at the Fermi level depends much on the projection.", "The values leave out spin–orbit coupling."], "caution": "The crystal's structure or ground state is in some doubt; see the notes after the results.", "structure": {"cell": {"a": 10.659, "c": 5.846}, "sites": [["Li", "1a", 0, 0, -0.0059], ["Ac", "3d", 0.12, 0.3563, 0.2533], ["Ac", "3d", 0.3562, 0.2359, 0.7462], ["Si", "1b", "1/3", "2/3", 0.6724], ["Si", "1c", "2/3", "1/3", 0.1666], ["S", "1b", "1/3", "2/3", 0.0315], ["S", "1c", "2/3", "1/3", 0.5263], ["S", "3d", 0.082, 0.2462, 0.7641], ["S", "3d", 0.1215, 0.5939, 0.5367], ["S", "3d", 0.2473, 0.166, 0.2494], ["S", "3d", 0.5276, 0.1213, 0.0326]], "relaxed_in": "r²SCAN+rVV10", "starting_structure": "a guess, made by putting other elements into another crystal's structure, and relaxing or resizing it with learned potentials"}, "values": {"filled_shells": {"Ac 6d": {"electrons_per_atom": 1.8, "centre_eV": null, "lower_mark_eV": null, "upper_mark_eV": -0.9}, "Ac 5f": {"electrons_per_atom": 0.5, "centre_eV": -2.4, "lower_mark_eV": -10.4, "upper_mark_eV": -0.4}, "Si 3p": {"electrons_per_atom": 2.2, "centre_eV": null, "lower_mark_eV": null, "upper_mark_eV": -3.0}, "S 3p": {"electrons_per_atom": 4.6, "centre_eV": -1.74, "lower_mark_eV": -4.3, "upper_mark_eV": -0.4}}, "states_at_the_fermi_level_per_eV_per_atom": 0.47, "mean_states_per_eV_per_atom_in_ranges_from_the_fermi_level": {"−1.5 to 0 eV": 1.02, "−0.3 to 0 eV": 0.75, "0 to 0.3 eV": 0.15, "0 to 1.5 eV": 0.03}, "shares_at_the_fermi_level_percent": {"S 3p": 90, "Ac 5f": 4, "Ac 6d": 3, "the rest": 3}, "states_at_the_fermi_level_per_eV_per_atom_of_its_element": {"Ac 6d": 0.051, "Ac 5f": 0.072, "Si 3p": 0.01, "S 3p": 0.7}}, "ground_state": {"method": "r²SCAN+rVV10", "program": "our DFT code", "energy_above_hull_meV_per_atom": 50, "magnetic_order": "ferromagnetic", "kind_of_order_is_decided_in_this_method": false}, "notes_on_the_results": {"notes": ["Part of Ac 6d lies far down, among the s bands, which pull its lower mark down to −11.9 eV, and can pull its centre too, which comes out at −3.58 eV, so neither is given as a value.", "Part of Si 3p lies far down, among the s bands, which pull its lower mark down to −12.5 eV, and can pull its centre too, which comes out at −6.54 eV, so neither is given as a value.", "Within 1.5 eV of the Fermi level the density of states, per eV and atom and averaged over about 0.1 eV, is highest (1.29) at −0.70 eV. It stays above half of that from −2.78 to −0.03 eV, which reaches beyond those 1.5 eV. Within 1.5 eV of the Fermi level it is lowest (0.000) at +1.40 eV.", "The remaining notes are on the crystal's structure and ground state.", "The magnetic order is undecided, since no order with opposed spins was tried. DFT often gives a metal weak moments that the real one lacks, so this one's may not be real.", "The ground state's Fermi level lies about 0.2 eV below a gap of about 2.5 eV, with 1 hole between them for every 23 atoms. A functional without exact exchange, or a high symmetry, can spread out a carrier that the real crystal traps.", "The moments vanish in a run with spin–orbit coupling, so the magnetic order that is given may exist only without it."]}, "run_times": {"this_property": ["Our DFT code, r²SCAN+rVV10 single point with density of states, 2 runs (23 atoms, 539-point k-mesh for the density of states, spin-polarised): 9.8 min (96 k-points) and 22 min (324 k-points) on 16 vCPUs (Intel Xeon)."]}}